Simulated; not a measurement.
{"material": "I-42m Cu₂WS₄(001) on Pm-3m Rb₃AuO(100)", "family": "junctions of semiconductors and insulators", "design": {"substrate": "Rb3AuO", "film": "Cu2WS4", "fit": 1}, "method": "One abrupt interface between two stoichiometric slabs in vacuum, at 0 K, with the film strained to the substrate. Indices are on the axes of each space group's standard setting. Each crystal was relaxed beforehand in r²SCAN+rVV10 in VASP. The learned potential PET-MAD ranked its faces and endings, and with D3 chose the arrangement, and but for magnetic metals and some other magnets set the film's thinning and inner displacements and each slab's far face, which DFT holds as they are. r²SCAN+rVV10 in our DFT code (PAW, 480 eV, dipole correction) relaxed up to 6 Å on each side of the interface, and the same atoms of each slab alone, for up to three pairs of endings. The values are those of the pair with the highest work of separation less the cost of its two cuts, which is the potential's less what the bare slabs gain in DFT. Band edges are those of the unstrained bulk crystals in HSE06, plus any spin–orbit shift from r²SCAN in VASP, lined up by the atoms' potentials in each slab's middle, and followed to the interface along any field there.", "check_against_measurements": {"summary": "The valence offsets were compared with published measurements on 103 pairs, whatever face was measured, and the conduction offsets on 40, many of them derived from measured gaps. They were 0.91 and 0.93 eV off (root mean square). Half of the valence offsets were within 0.38 eV, but 19 missed by over 1 eV, and the worst by 3.9 eV. Sorted afterwards, those with a face that is said to be made neutral by a partly filled plane, or with a warning of a field, did no better than predicting no change, and those with a gap of over 6 eV were about 1.2 eV off. The work and the dipole are unchecked. About a fifth of the library was added after this comparison: most of its magnets, ordered alloys and semimetals, every crystal of over 24 atoms, and those with Pr, Nd or a noble gas.", "properties": {"valence offset": {"bar": "missed, with a mean error in a change of 0.92 eV, against a bar of 0.35 and 1.76 for predicting no change", "least_change_taken_as_resolved": "0.95 eV"}, "conduction offset": {"bar": "missed, with a mean error in a change of 0.70 eV, against a bar of 0.35 and 1.42 for predicting no change", "least_change_taken_as_resolved": "0.95 eV"}}}, "warnings": ["Nothing tests how far the two crystals would react in time, or whether this interface could be grown. Other faces, endings or oxygen contents can give very different values."], "caution": "Some of these results are doubtful; see the notes after them.", "substrate": {"formula": "Rb3AuO", "space_group": "Pm-3m", "lattice_lengths_A": [5.462, 5.462, 5.462], "face": "(100)", "cells_in_the_ending": 2, "outer_planes_before_relaxing": "Rb₂O, Rb₂Au₂ at 2.7 Å", "on_the_relaxed_bare_face": "each element's outermost atom lies at a depth of 0.0 Å for Rb, 0.3 Å for O and 2.8 Å for Au", "hse06_gap_eV": 0.97, "r2scan_rvv10_gap_without_spin_orbit_coupling_eV": 0.21, "spin_orbit_coupling_included": true, "bare_ionisation_energy_eV": 2.76, "bare_electron_affinity_eV": 1.79}, "film": {"formula": "Cu2WS4", "space_group": "I-42m", "lattice_lengths_A": [5.397, 5.397, 10.104], "face": "(001)", "cells_in_the_ending": 1, "outer_planes_before_relaxing": "S₂, Cu₂W at 1.3 Å, S₂ at 2.6 Å", "on_the_relaxed_bare_face": "each element's outermost atom lies at a depth of 0.0 Å for S, 1.3 Å for W and 1.3 Å for Cu", "note": "The lattice lengths are the unstrained crystal's, and the bare levels the strained film's.", "hse06_gap_eV": 2.3, "r2scan_rvv10_gap_without_spin_orbit_coupling_eV": 1.61, "spin_orbit_coupling_included": true, "bare_ionisation_energy_eV": 6.3, "bare_electron_affinity_eV": 4.0}, "fit": "2 cells of Cu₂WS₄(001) on 2 of Rb₃AuO(100), with [010] along [001], in 59.7 Å² and 106 atoms; the film is strained by +1.2% and +1.2% in the plane and −1.2% along its normal", "values": {"valence_offset_eV": -0.47, "conduction_offset_eV": 0.85, "work_of_separation_J_per_m2": 0.66, "shortest_distance_across_A": 1.65, "interface_dipole_eV": 3.06, "alignment": "straddling (type I), with the lower conduction edge in Rb₃AuO and the higher valence edge in Rb₃AuO"}, "standard_errors": {}, "definitions": {"valence_offset_eV": "The film's valence edge less the substrate's.", "conduction_offset_eV": "The film's conduction edge less the substrate's.", "work_of_separation_J_per_m2": "The energy to part the interface into two relaxed slabs, with the film still strained.", "shortest_distance_across_A": "The shortest distance between an atom of the substrate and one of the film.", "interface_dipole_eV": "How far joining raises the film's levels against the substrate's, from where a common vacuum level puts them."}, "search": ["the learned potential PET-MAD, with D3's dispersion, relaxed 32 placings of 2 pairs of endings, and has a work of separation of 0.86 J/m² for this one", "Rb₃AuO(100) is made neutral by a partly filled outer plane, and ends, before relaxing and in 2 cells of its face, in Rb₂O, Rb₂Au₂ at 2.7 Å", "Cu₂WS₄ ends, before relaxing and in one cell of its face, in S₂, Cu₂W at 1.3 Å, S₂ at 2.6 Å"], "other_endings": ["in the same DFT with Rb₃AuO ending in RbAu, Rb₄O₂ at 2.7 Å, which ranks 0.31 J/m² behind: valence offset −1.52 eV, conduction offset −0.19 eV, dipole +1.98 eV and work of separation 0.33 J/m², with a bare ionisation energy of 2.81 eV for Rb₃AuO and S–Au nearest across (its joined cell's furthest atom, of Rb, moved 0.83 Å; less sure, for a field in a slab and charge in r²SCAN's own bands)"], "bonding": "shortest distance across 1.65 Å (S–O, the film's atom first); contacts within 1.17 times their covalent radii and 0.7 Å of both atoms' shortest: S–O 1.7 per nm² at 1.65 Å, S–Rb 8.4 per nm² at 3.18–3.30 Å, Cu–Rb 6.7 per nm² at 3.63–3.75 Å, W–Rb 1.7 per nm² at 3.88 Å", "structure": {"cell_A": [[0.0, 5.462, 0.0], [-10.925, 0.0, 0.0], [0.0, 0.0, 60.48]], "symbols": "Rb Rb O Rb Au Rb Au Rb Rb O Rb Rb O Rb Au Rb Au Rb Rb O Rb Rb O Rb Au Rb Au Rb Rb O Rb Rb O Rb Au Rb Au Rb Rb O Rb Rb O Rb Au Rb Au Rb Rb O S S Cu Cu W S S S S Cu Cu W S S S S Cu Cu W S S S S Cu Cu W S S S S Cu Cu W S S S S Cu Cu W S S S S Cu Cu W S S S S Cu Cu W S S", "substrate_atoms": 50, "positions_from_the_learned_potential_A": [[-0.21, 2.74, 7.55], [-3.39, 0.0, 7.06], [-2.64, 2.72, 7.38], [-3.41, 2.73, 9.91], [-10.71, 0.01, 9.91], [-7.95, 2.74, 9.97], [-5.61, 0.01, 10.32], [-0.02, 2.73, 12.43], [-2.6, 0.0, 12.51], [-2.74, 2.74, 12.59], [-5.45, 2.73, 12.89], [-8.26, 0.0, 12.71], [-8.17, 2.74, 12.53], [-2.73, 2.73, 15.33], [0.0, 0.0, 15.33], [-8.19, 2.73, 15.33], [-5.46, 0.0, 15.33], [0.0, 2.73, 18.06], [-2.73, 0.0, 18.06], [-2.73, 2.73, 18.06], [-5.46, 2.73, 18.06], [-8.19, 0.0, 18.06], [-8.19, 2.73, 18.06], [-2.73, 2.73, 20.79], [0.0, 0.0, 20.79], [-8.19, 2.73, 20.79], [-5.46, 0.0, 20.79], [0.0, 2.73, 23.52], [-2.73, 0.0, 23.52], [-2.73, 2.73, 23.52], [-5.46, 2.73, 23.52], [-8.19, 0.0, 23.52], [-8.19, 2.73, 23.52], [-2.73, 2.73, 26.26], [0.0, 0.0, 26.26], [-8.19, 2.73, 26.26], [-5.46, 0.0, 26.26], [-0.01, 2.71, 28.69], [-2.84, 5.45, 29.03], [-2.68, 2.72, 29.25], [-5.44, 2.74, 29.09], [-8.13, 5.46, 28.8], [-8.19, 2.73, 28.94], [-2.2, 2.69, 31.86], [-10.84, 5.43, 31.17], [-8.54, 2.7, 31.49], [-5.79, 0.05, 31.55], [-5.55, 2.87, 33.89], [-8.75, 5.42, 33.94], [-8.26, 2.68, 34.29], [-3.12, 5.45, 53.42], [-5.72, 2.85, 53.42], [-4.42, 1.42, 52.13], [-7.15, 4.15, 52.13], [-4.42, 4.15, 52.15], [-3.13, 2.85, 50.86], [-5.72, 5.44, 50.86], [-5.85, 2.71, 48.37], [-2.98, 0.13, 48.37], [-7.15, 4.15, 47.1], [-4.42, 1.41, 47.1], [-7.15, 1.42, 47.09], [-5.85, 0.12, 45.83], [-2.99, 2.72, 45.82], [-3.12, 5.45, 43.38], [-5.71, 2.86, 43.38], [-4.42, 1.42, 42.11], [-7.15, 4.15, 42.1], [-4.42, 4.15, 42.1], [-3.12, 2.85, 40.83], [-5.72, 5.45, 40.83], [-5.79, 2.74, 38.4], [-2.98, 0.12, 38.32], [-7.11, 4.15, 37.15], [-4.4, 1.45, 37.09], [-7.16, 1.43, 37.22], [-5.89, 0.16, 35.81], [-2.97, 2.72, 35.74], [-8.59, 5.45, 53.42], [-0.26, 2.85, 53.42], [-9.88, 1.42, 52.13], [-1.69, 4.15, 52.13], [-9.88, 4.15, 52.15], [-8.59, 2.85, 50.86], [-0.25, 5.44, 50.86], [-0.39, 2.71, 48.37], [-8.44, 0.13, 48.37], [-1.69, 4.15, 47.1], [-9.88, 1.41, 47.1], [-1.69, 1.42, 47.09], [-0.39, 0.12, 45.83], [-8.45, 2.72, 45.82], [-8.58, 5.45, 43.38], [-0.25, 2.86, 43.38], [-9.88, 1.42, 42.11], [-1.69, 4.15, 42.1], [-9.88, 4.15, 42.1], [-8.58, 2.85, 40.83], [-0.25, 5.45, 40.83], [-0.4, 2.68, 38.33], [-8.48, 0.07, 38.4], [-1.68, 4.13, 37.07], [-9.89, 1.34, 37.1], [-1.69, 1.4, 37.04], [-0.41, 0.09, 35.74], [-8.47, 2.75, 35.89]], "relaxed_positions_A": [[-0.21, 2.74, 7.55], [-3.39, 0.0, 7.06], [-2.64, 2.72, 7.38], [-3.41, 2.73, 9.91], [-10.71, 0.01, 9.91], [-7.95, 2.74, 9.97], [-5.61, 0.01, 10.32], [-0.02, 2.73, 12.43], [-2.6, 0.0, 12.51], [-2.74, 2.74, 12.59], [-5.45, 2.73, 12.89], [-8.26, 0.0, 12.71], [-8.17, 2.74, 12.53], [-2.73, 2.73, 15.33], [0.0, 0.0, 15.33], [-8.19, 2.73, 15.33], [-5.46, 0.0, 15.33], [0.0, 2.73, 18.06], [-2.73, 0.0, 18.06], [-2.73, 2.73, 18.06], [-5.46, 2.73, 18.06], [-8.19, 0.0, 18.06], [-8.19, 2.73, 18.06], [-2.73, 2.73, 20.79], [0.0, 0.0, 20.79], [-8.19, 2.73, 20.79], [-5.46, 0.0, 20.79], [0.0, 2.73, 23.52], [-2.73, 0.0, 23.52], [-2.73, 2.73, 23.52], [-5.46, 2.73, 23.52], [-8.19, 0.0, 23.52], [-8.19, 2.73, 23.52], [-2.73, 2.73, 26.26], [0.0, 0.0, 26.26], [-8.19, 2.73, 26.26], [-5.46, 0.0, 26.26], [-0.02, 2.72, 28.69], [-2.87, 5.45, 29.06], [-2.68, 2.72, 29.24], [-5.45, 2.74, 29.14], [-8.12, 5.46, 28.82], [-8.19, 2.72, 28.91], [-2.19, 2.67, 31.86], [-10.86, 5.43, 31.11], [-8.55, 2.69, 31.48], [-5.76, 0.05, 31.51], [-5.58, 2.89, 33.95], [-8.71, 5.41, 34.0], [-8.28, 2.67, 34.18], [-3.13, 5.44, 53.44], [-5.72, 2.85, 53.44], [-4.42, 1.42, 52.16], [-7.15, 4.14, 52.15], [-4.42, 4.15, 52.17], [-3.13, 2.85, 50.88], [-5.72, 5.44, 50.89], [-5.86, 2.71, 48.39], [-2.98, 0.12, 48.39], [-7.15, 4.15, 47.12], [-4.42, 1.41, 47.12], [-7.15, 1.42, 47.12], [-5.85, 0.12, 45.85], [-2.99, 2.72, 45.84], [-3.12, 5.44, 43.4], [-5.71, 2.86, 43.4], [-4.42, 1.42, 42.13], [-7.15, 4.14, 42.12], [-4.42, 4.15, 42.12], [-3.12, 2.85, 40.85], [-5.72, 5.45, 40.85], [-5.77, 2.75, 38.38], [-3.0, 0.13, 38.34], [-7.11, 4.18, 37.12], [-4.43, 1.38, 37.05], [-7.19, 1.46, 37.24], [-5.9, 0.17, 35.72], [-2.97, 2.73, 35.78], [-8.59, 5.44, 53.44], [-0.26, 2.85, 53.44], [-9.88, 1.42, 52.16], [-1.69, 4.14, 52.15], [-9.88, 4.15, 52.17], [-8.59, 2.85, 50.88], [-0.26, 5.44, 50.89], [-0.39, 2.71, 48.39], [-8.45, 0.12, 48.39], [-1.69, 4.15, 47.12], [-9.88, 1.41, 47.12], [-1.69, 1.42, 47.12], [-0.39, 0.12, 45.85], [-8.45, 2.72, 45.84], [-8.59, 5.44, 43.4], [-0.25, 2.86, 43.4], [-9.88, 1.42, 42.13], [-1.69, 4.14, 42.12], [-9.88, 4.15, 42.12], [-8.58, 2.85, 40.85], [-0.26, 5.45, 40.85], [-0.42, 2.71, 38.38], [-8.49, 0.05, 38.41], [-1.69, 4.15, 37.1], [-9.9, 1.45, 37.18], [-1.69, 1.42, 37.09], [-0.4, 0.1, 35.82], [-8.42, 2.7, 35.82]], "largest_force_eV_per_A": 0.048}, "notes_on_the_results": {"known_limit": "Our DFT code often warns that a k-mesh, which is shifted off Γ, lacks the crystal's symmetry. For 107 bulk crystals with that warning, the HSE06 gaps were within 0.1 eV of VASP's. Its effect on the slabs is untested. ", "warnings": ["Rb₃AuO's bare levels, and so the dipole, are those of its partly filled plane, and may be far from a real surface's. So may the line-up, where the crystals hardly bond."]}, "run_times": ["structure search with the learned potential PET-MAD and D3 (106 atoms): 154 s on 16 vCPUs (AMD EPYC).", "r²SCAN+rVV10 potentials and edges of a bulk crystal in our DFT code, 2 runs (5 to 7 atoms): 9 to 10 s each on 16 vCPUs (AMD EPYC, Intel Xeon).", "HSE06 band edges of a bulk crystal in our DFT code, 2 runs (5 to 7 atoms): 9 to 12 s each on 16 vCPUs (AMD EPYC).", "r²SCAN+rVV10 relaxation of a slab in our DFT code, 5 runs (50 to 106 atoms): 71 to 681 s each on 16 vCPUs (AMD EPYC, Intel Xeon).", "r²SCAN+rVV10 single point of a slab in our DFT code, 5 runs (50 to 106 atoms): 26 to 282 s each on 16 vCPUs (AMD EPYC, Intel Xeon)."]}